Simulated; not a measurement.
{"series": "Mn clusters on monolayer MoTe₂", "what_changes": "the number of atoms", "about": "These values are gathered from the members' own records, and the series may have further members that aren't given here. A pair of members is compared in the methods that have both. The methods disagree on it if two put it in opposite orders, each by more than any stated margin, and it's otherwise too close to tell if one is within that margin. Signs are counted likewise. A percentage is null where the mean size is within the margin. Agreement between methods doesn't show that they're right.", "quantities": [{"quantity": "heaped less flat, for the whole cluster (positive if flat is lower), in eV", "methods_and_checks": ["Slab DFT in our DFT code, on the lowest flat and heaped clusters that a search with learned potentials and DFT found. Each semilocal method relaxed those, and any hybrid's or VASP's values are single points. A positive binding is a gain. One that breaks or much stretches a bond of the slab counts as reacted, and is used only where no other was found, or where most clusters react. A cluster is heaped if an atom sits on top of others, or stands over 1.2 Å above one and clearly further from the slab, so an upright one counts. Any other is called flat, and can be tilted, puckered or even three-dimensional. Either may be a saddle. This method missed our own marks against measurements. In r²SCAN+rVV10, dimers' binding on metals had a median error of 47% (0.09 eV; always guessing the measured median gives 34%), too strong in 6 of 14, with the right sign in 10 of 11 changes over 0.1 eV. Lone atoms' binding, nearly all on metals, had a median error of 26% (0.53 eV; always guessing the measured median gives 15%), too strong in 21 of 26, with the right sign in 48 of 62 changes over 0.1 eV. Whether the flat cluster of six is the lower gave the observed wetting in 50 of 59 pairs, and wrongly said 'wets' in 9 and 'does not wet' in 0, while guessing that metals alone are wetted gets 50. No nitride, silica or passivated face was among these. The search can miss a form's lowest cluster, and the slab, its mesh or a sheet's cell can be too small. A search of twice the effort from another seed, on 25 random pairs whose surface mostly stays intact, ended over 0.1 eV lower for 8 of 129 structures and as much higher for 1 (by at most 1.2 eV, or 11% of that one's binding against free atoms). It found 6 forms that the first hadn't, and missed 3. With a denser mesh (and a metal one layer thicker) or a wider sheet, the binding per atom of 12 clusters of four against free atoms moved by at most 0.09 eV (2%). Heaped less flat moved by at most 0.11 eV (10% of its mean size), but for one case whose new search missed the lowest heap, by 2.0 eV."], "members": [{"member": "2 atoms", "note": "Its flat form's atoms differ in height by 1.9 Å, so that form isn't a level layer. Its heaped form reaches 1.6 Å deeper than the flat one, into the surface or a hollow of it, and so isn't a mound on top. A reacted structure lies 2.4 eV lower in r²SCAN+rVV10. Its own record lists doubts.", "r²SCAN+rVV10": 1.01, "HSE06+D3(BJ)": 1.83}, {"member": "3 atoms", "note": "Its heaped form reaches 4.3 Å deeper than the flat one, into the surface or a hollow of it, and so isn't a mound on top. A reacted structure lies 3.6 eV lower in r²SCAN+rVV10. Its own record lists doubts.", "r²SCAN+rVV10": 0.61, "PBEsol": -1.55, "rev-vdW-DF2": -1.39}, {"member": "4 atoms", "note": "A reacted structure lies 4.3 eV lower in r²SCAN+rVV10. Its own record lists doubts.", "r²SCAN+rVV10": -0.05, "PBEsol": -0.38, "rev-vdW-DF2": -0.28, "HSE06+D3(BJ)": 0.29}, {"member": "5 atoms", "note": "Its flat form's atoms differ in height by 1.5 Å, so that form isn't a level layer. A reacted structure lies 5.5 eV lower in r²SCAN+rVV10. Its own record lists doubts.", "r²SCAN+rVV10": -0.35}, {"member": "6 atoms", "note": "A reacted structure lies 6.1 eV lower in r²SCAN+rVV10. Its own record lists doubts.", "r²SCAN+rVV10": -0.3, "PBEsol": -1.46, "rev-vdW-DF2": -0.74, "HSE06+D3(BJ)": 0.59}], "agreement": {"margin": 0.05, "all methods": {"on_each_member's_sign": {"agree": 1, "disagree": 3}, "on_each_pair's_order": {"agree": 2, "disagree": 3}}, "HSE06+D3(BJ) against r²SCAN+rVV10": {"on_each_member's_sign": {"agree": 1, "disagree": 1, "too_close_to_tell": 1}, "on_each_pair's_order": {"agree": 2, "disagree": 1}, "mean_difference": 0.683, "mean_absolute_difference_as_percent_of_the_mean_size": 150.7, "mean_absolute_difference_in_changes_between_members_as_percent_of_their_mean_size": 42.0}, "PBEsol against r²SCAN+rVV10": {"on_each_member's_sign": {"agree": 1, "disagree": 1, "too_close_to_tell": 1}, "on_each_pair's_order": {"agree": 1, "disagree": 2}, "mean_difference": -1.22, "mean_absolute_difference_as_percent_of_the_mean_size": 380.2, "mean_absolute_difference_in_changes_between_members_as_percent_of_their_mean_size": 201.1}, "rev-vdW-DF2 against r²SCAN+rVV10": {"on_each_member's_sign": {"agree": 1, "disagree": 1, "too_close_to_tell": 1}, "on_each_pair's_order": {"agree": 1, "disagree": 2}, "mean_difference": -0.89, "mean_absolute_difference_as_percent_of_the_mean_size": 278.1, "mean_absolute_difference_in_changes_between_members_as_percent_of_their_mean_size": 194.5}}}, {"quantity": "binding of the last atom, against a lone adatom, in eV", "methods_and_checks": ["Slab DFT in our DFT code, on the lowest flat and heaped clusters that a search with learned potentials and DFT found. Each semilocal method relaxed those, and any hybrid's or VASP's values are single points. A positive binding is a gain. One that breaks or much stretches a bond of the slab counts as reacted, and is used only where no other was found, or where most clusters react. A cluster is heaped if an atom sits on top of others, or stands over 1.2 Å above one and clearly further from the slab, so an upright one counts. Any other is called flat, and can be tilted, puckered or even three-dimensional. Either may be a saddle. This method missed our own marks against measurements. In r²SCAN+rVV10, dimers' binding on metals had a median error of 47% (0.09 eV; always guessing the measured median gives 34%), too strong in 6 of 14, with the right sign in 10 of 11 changes over 0.1 eV. Lone atoms' binding, nearly all on metals, had a median error of 26% (0.53 eV; always guessing the measured median gives 15%), too strong in 21 of 26, with the right sign in 48 of 62 changes over 0.1 eV. Whether the flat cluster of six is the lower gave the observed wetting in 50 of 59 pairs, and wrongly said 'wets' in 9 and 'does not wet' in 0, while guessing that metals alone are wetted gets 50. No nitride, silica or passivated face was among these. The search can miss a form's lowest cluster, and the slab, its mesh or a sheet's cell can be too small. A search of twice the effort from another seed, on 25 random pairs whose surface mostly stays intact, ended over 0.1 eV lower for 8 of 129 structures and as much higher for 1 (by at most 1.2 eV, or 11% of that one's binding against free atoms). It found 6 forms that the first hadn't, and missed 3. With a denser mesh (and a metal one layer thicker) or a wider sheet, the binding per atom of 12 clusters of four against free atoms moved by at most 0.09 eV (2%). Heaped less flat moved by at most 0.11 eV (10% of its mean size), but for one case whose new search missed the lowest heap, by 2.0 eV."], "members": [{"member": "2 atoms", "note": "In r²SCAN+rVV10 the lone adatom has sunk into the surface, while 1 of the 2 atoms of the cluster that the energies use lies over 1.5 Å higher. So its bindings against lone adatoms include the cost of bringing those up, and don't say how atoms bind when they meet on top of the surface. Its flat form's atoms differ in height by 1.9 Å, so that form isn't a level layer. Its heaped form reaches 1.6 Å deeper than the flat one, into the surface or a hollow of it, and so isn't a mound on top. A reacted structure lies 2.4 eV lower in r²SCAN+rVV10. Its own record lists doubts.", "r²SCAN+rVV10": -1.46, "HSE06+D3(BJ)": -1.01}, {"member": "3 atoms", "note": "In r²SCAN+rVV10 the lone adatom has sunk into the surface, while 3 of the 3 atoms of the cluster that the energies use lie over 1.5 Å higher. So its bindings against lone adatoms include the cost of bringing those up, and don't say how atoms bind when they meet on top of the surface. Its heaped form reaches 4.3 Å deeper than the flat one, into the surface or a hollow of it, and so isn't a mound on top. A reacted structure lies 3.6 eV lower in r²SCAN+rVV10. Its own record lists doubts.", "r²SCAN+rVV10": -1.54}, {"member": "4 atoms", "note": "In r²SCAN+rVV10 the lone adatom has sunk into the surface, while 4 of the 4 atoms of the cluster that the energies use lie over 1.5 Å higher. So its bindings against lone adatoms include the cost of bringing those up, and don't say how atoms bind when they meet on top of the surface. A reacted structure lies 4.3 eV lower in r²SCAN+rVV10. Its own record lists doubts.", "r²SCAN+rVV10": -0.32, "PBEsol": -2.1, "rev-vdW-DF2": -1.81}, {"member": "5 atoms", "note": "In r²SCAN+rVV10 the lone adatom has sunk into the surface, while 5 of the 5 atoms of the cluster that the energies use lie over 1.5 Å higher. So its bindings against lone adatoms include the cost of bringing those up, and don't say how atoms bind when they meet on top of the surface. Its flat form's atoms differ in height by 1.5 Å, so that form isn't a level layer. A reacted structure lies 5.5 eV lower in r²SCAN+rVV10. Its own record lists doubts.", "r²SCAN+rVV10": -0.47, "PBEsol": -0.13, "rev-vdW-DF2": -0.07}, {"member": "6 atoms", "note": "In r²SCAN+rVV10 the lone adatom has sunk into the surface, while 6 of the 6 atoms of the cluster that the energies use lie over 1.5 Å higher. So its bindings against lone adatoms include the cost of bringing those up, and don't say how atoms bind when they meet on top of the surface. A reacted structure lies 6.1 eV lower in r²SCAN+rVV10. Its own record lists doubts.", "r²SCAN+rVV10": -0.32, "PBEsol": -0.78, "rev-vdW-DF2": -0.92}], "agreement": {"margin": 0.05, "all methods": {"on_each_member's_sign": {"agree": 4, "disagree": 0}, "on_each_pair's_order": {"agree": 0, "disagree": 2, "too_close_to_tell": 1}}, "PBEsol against r²SCAN+rVV10": {"on_each_member's_sign": {"agree": 3, "disagree": 0}, "on_each_pair's_order": {"agree": 0, "disagree": 2, "too_close_to_tell": 1}, "mean_difference": -0.633, "mean_absolute_difference_as_percent_of_the_mean_size": 232.4, "mean_absolute_difference_in_changes_between_members_as_percent_of_their_mean_size": 1413.3}, "rev-vdW-DF2 against r²SCAN+rVV10": {"on_each_member's_sign": {"agree": 3, "disagree": 0}, "on_each_pair's_order": {"agree": 0, "disagree": 2, "too_close_to_tell": 1}, "mean_difference": -0.563, "mean_absolute_difference_as_percent_of_the_mean_size": 224.3, "mean_absolute_difference_in_changes_between_members_as_percent_of_their_mean_size": 1260.0}}}]}